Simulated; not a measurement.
{"property": "local vibrational modes of a defect", "host": "monoclinic HfO₂", "formula": "HfO2", "defect": "Ta on a site of Hf paired with an interstitial H", "symbol": "Ta_Hf–H_i", "charge": "0", "space_group_of_the_host": "P2_1/c", "series": ["Local modes of an interstitial H paired with another defect, in monoclinic HfO₂", "Local modes of Ta_Hf–H_i in monoclinic HfO₂, by charge", "Local modes of Ta_Hf–H_i(0) across hosts"], "method": "Every value is calculated by DFT, and not measured, in the plane-wave PAW program VASP 6.6.1, and is in the meta-GGA r²SCAN unless it's under another method's name. The cell has 96 sites, on the lattice of r²SCAN in our DFT code, with one mean-value k-point, a cutoff of 500 eV and the PAW files H_GW, Hf_sv_GW, O_GW_new and Ta_sv_GW. Each run began with a rough one in PBEsol. The form and spin that it starts from were the lowest at this charge in HSE06, in a search of many sites, shapes and spins in our DFT code, on an earlier build, in which this charge is stable for some Fermi levels. That leaves out states whose carrier spreads into the host's bands. Such a search misses a lower form in about 4% of cases. r²SCAN relaxed that start, and moved the light atom (H#1) by ±0.02 Å along three axes. The other force constants began as the perfect supercell's in r²SCAN, with guessed springs for new bonds. Those that a local mode needs were then calculated, by further moves along it, until at least 95% of it lay along calculated moves. That analysis is by our own code. To compare methods, the screened hybrid HSE06 and the GGAs PBEsol and RPBE were each set to relax the defect in that cell, and to move it there along the highest of those modes, up to three (only the highest of a degenerate set), allowing for a small change in their shape. All keep that one lattice. Each method's own would change its values. There is no dispersion term, spin–orbit coupling, temperature or zero-point expansion of the lattice.", "lab_check": "For modes of H, r²SCAN passed a check against 43 measured lines, mostly stretches, in Si, Ge, III–V and II–VI compounds and oxides. Taking the anharmonic fundamental where one is given, it was 3.3% off on average and 12% at worst, and its changes between defects in one host were 15% off, with the right sign in all 61 that were over 3%. Ten of those stretches have only a harmonic value, which was 5% too high on average. With the same anharmonic shifts, HSE06 was about 4% off (mostly too high), PBEsol 6% (mostly too low) and RPBE 3%. Over both H and heavier atoms, 45 isotope shifts were 4.6% off. Most of the measured lines were read in abstracts, reviews and tables, and no mode in a gap of the host's bands was among them.", "known_error": "In 95 defects in oxides, nitrides and other crystals with wide gaps, a cell of about twice this size changed local modes by 0.5% on average and 2.6% at most, but for one that relaxed otherwise. A 2×2×2 k-mesh changed those of about 120 defects by 0.2% on average and 3% at most. Harder PAW files at 950 eV changed 115 defects' modes by 0.5% on average and 7% at most. Moving every atom changed three defects' by at most 0.2%. A mode near a band's edge can count as local in one cell and not in another, and one can be missed if it's weakly localised, above all in a gap, or if it lies mostly on a displaced neighbour. Under 1,000 cm⁻¹ HSE06's values, which come from its forces, are now and then rough. ", "definitions": "A local mode here lies outside the perfect crystal's phonon bands (over 1% above their top, or in a gap and 2.5% clear of them), and has at least 30% of its kinetic energy on the light atoms and their neighbours. The defect's other atoms may have modes of their own, which are given apart, and only where they were calculated and lie over 2% above the bands. The point group is that of the atoms within about 3 Å of the defect, to 0.05 Å. Modes that it makes degenerate are given as one, at their mean, since the cell's shape and its k-points can split them, and can lower the point group too. Wavenumbers are harmonic unless they're called anharmonic, and are for each element's commonest isotope. Whether a mode shows in infrared absorption or Raman scattering isn't calculated. A light atom's force constants and own wavenumbers are with every other atom held, along its three principal axes, and aren't lines of a spectrum. Its quartiles are those of the wavenumbers among which its kinetic energy along that axis is shared once all atoms move. Inside the host's bands these are rough, since they rest mostly on the perfect crystal's force constants, and are no sharp lines. A small v is a vacancy.", "structure_in_r²SCAN": {"shape": "One Ta lies on a 7-fold site of Hf, with 1 H at 1.74 Å and 7 O at 1.97 to 2.29 Å. One H lies between the sites, with 1 Ta at 1.74 Å, 6 O at 2.13 to 2.44 Å and 1 Hf at 2.35 Å. Those two atoms are 1.74 Å apart.", "point_group": "C1", "atoms_Å": {"H#1": "0.000 0.000 0.000", "Ta#2": "-0.729 -0.053 1.574", "O#3": "-1.520 1.453 0.314", "O#4": "0.256 -1.760 1.170", "Hf#5": "-0.343 -2.146 -0.883", "O#6": "-2.001 -1.099 0.072"}, "largest_force_left_eV/Å": 0.006}, "electrons_in_r²SCAN": {"net_spin_μB": 0, "least_gap_within_one_spin_at_the_k_point_eV": 3.42, "energies_of_other_net_spins_above_it_unrelaxed_eV": {"2 μB": 3.33}}, "top_of_the_host's_phonon_bands_in_r²SCAN": "820 cm⁻¹, from the force constants of a perfect cell of 144 sites. Those lack the long-range field of the longest longitudinal optical waves, which may lie higher, or in a gap. Without that field a gap among the optical bands can also close, and a mode in it then isn't listed.", "local_modes": [{"r²SCAN_wavenumber_cm⁻¹": 1936, "degeneracy": 1, "lies": "136% above the host's phonon bands", "motion": "It mainly stretches Ta#2–H#1.", "shares_of_its_kinetic_energy": {"H#1": 0.99}, "moves_for_a_longest_of_1": {"H#1": "0.49 0.05 -0.87"}, "changes_of_bonds_with_those_moves": {"H#1–Ta#2": 1.0, "H#1–O#3": 0.44, "H#1–O#4": 0.46, "H#1–Hf#5": -0.21}, "isotopes_in_r²SCAN": [{"change": "D in place of H at H#1", "wavenumber_cm⁻¹": 1376, "shift_cm⁻¹": -560.0, "ratio_of_H's_to_D's": 1.407}], "by_method_cm⁻¹": {"r²SCAN": 1936, "HSE06": 1953, "PBEsol": 1780, "RPBE": 1835}, "methods'_range_as_%_of_their_mean": 9.2}, {"r²SCAN_wavenumber_cm⁻¹": 1284, "degeneracy": 1, "lies": "56% above the host's phonon bands", "shares_of_its_kinetic_energy": {"H#1": 0.95, "O#4": 0.03}, "moves_for_a_longest_of_1": {"H#1": "-0.39 0.91 -0.17"}, "changes_of_bonds_with_those_moves": {"H#1–O#3": -0.91, "H#1–O#4": 0.93, "H#1–Hf#5": 0.71}, "isotopes_in_r²SCAN": [{"change": "D in place of H at H#1", "wavenumber_cm⁻¹": 935, "shift_cm⁻¹": -348.9, "ratio_of_H's_to_D's": 1.373}], "by_method_cm⁻¹": {"r²SCAN": 1284, "HSE06": 1285, "PBEsol": 1230, "RPBE": 1245}, "methods'_range_as_%_of_their_mean": 4.4}, {"r²SCAN_wavenumber_cm⁻¹": 1021, "degeneracy": 1, "lies": "25% above the host's phonon bands", "shares_of_its_kinetic_energy": {"H#1": 0.9, "O#6": 0.06}, "moves_for_a_longest_of_1": {"H#1": "0.79 0.42 0.45", "O#6": "-0.05 -0.03 0.02"}, "changes_of_bonds_with_those_moves": {"H#1–O#3": 0.22, "H#1–Hf#5": 0.67}, "isotopes_in_r²SCAN": [{"change": "D in place of H at H#1", "no_value": "It then mixes with other modes, or no longer counts as local."}, {"change": "¹⁸O in place of ¹⁶O at O#6", "wavenumber_cm⁻¹": 1018, "shift_cm⁻¹": -3.3}], "by_method_cm⁻¹": {"r²SCAN": 1021, "HSE06": 1020, "PBEsol": 971, "RPBE": 1006}, "methods'_range_as_%_of_their_mean": 5.0}], "light_atoms_in_r²SCAN": [{"atom": "H#1", "neighbours_Å": {"Ta#2": 1.736, "O#3": 2.127, "O#4": 2.129, "Hf#5": 2.345}, "principal_axes": [{"axis": "-0.49 -0.05 0.87", "force_constant_eV/Å²": 13.8, "own_wavenumber_cm⁻¹": 1928, "quartiles_cm⁻¹": [1940, 1940, 1940]}, {"axis": "0.39 -0.90 0.17", "force_constant_eV/Å²": 5.86, "own_wavenumber_cm⁻¹": 1257, "quartiles_cm⁻¹": [1280, 1280, 1280]}, {"axis": "0.78 0.42 0.46", "force_constant_eV/Å²": 3.54, "own_wavenumber_cm⁻¹": 977, "quartiles_cm⁻¹": [1020, 1020, 1020]}], "harmonic_zero_point_energy_saved_by_D_meV": 75}], "bonds_by_method_Å": {"H#1–Ta#2": {"r²SCAN": 1.736, "HSE06": 1.728, "PBEsol": 1.775, "RPBE": 1.765}}, "host_crystal": {"primitive_cell_Å": ["5.1136 0.0000 -0.0068", "0.0000 5.1816 0.0000", "-0.8647 0.0000 5.2237"], "supercell_matrices": {"96 sites": [[0, 0, -2], [2, 0, 1], [-1, -2, 0]]}}, "run_times": ["r²SCAN relaxation, force constants and local modes, in VASP, in the small cell (97 atoms): 2,105 s on 16 vCPUs (AMD EPYC).", "HSE06 relaxation and displacements, in VASP, in the small cell (97 atoms): 7,656 s on 32 vCPUs (AMD EPYC).", "PBEsol relaxation and displacements, in VASP, in the small cell (97 atoms): 1,400 s on 16 vCPUs (AMD EPYC).", "RPBE relaxation and displacements, in VASP, in the small cell (97 atoms): 907 s on 16 vCPUs (AMD EPYC).", "r²SCAN single point at another spin, in VASP, in the small cell (97 atoms): 252 s on 32 vCPUs (AMD EPYC)."]}